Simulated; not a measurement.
{"formula": "Sr8Ni", "space_group": "Fm-3m", "property": "magnetic ground state among collinear orders", "method": {"name": "r²SCAN", "program": "dft", "known_error": "On metals of V to Ni other than oxides and halides in our tests, it told rightly whether a magnet has a net moment or is an antiferromagnet in 82 of 96, made strong magnets' net moments 14% too large on average, and gave moments to 13 of 22 that have no magnetic order. Its competing phases and elements may have used any of our builds. Put on one zero, their energies agreed within 0.13 meV per atom in nine of ten, but about one magnetic run in fifty ended in another state."}, "notes": ["The moments are spins alone, and a site's is that within a sphere whose radius is about 0.4 of its atom's shortest bond.", "A label such as Sr1 counts that element's sites, in the structure's order.", "Moments that are too large can reverse the polarisation's sign, as they do in iron.", "In our tests r²SCAN made most magnetic metals' net moments too large, a few by over half. A weak moment can be several times too large, and even a large one may not be real."], "caution": "Some of these results are doubtful; see the notes after them.", "structure": {"cell": {"a": 12.17}, "sites": [["Sr", "8c", 0.25, 0.25, 0.25], ["Sr", "24e", 0.2431, 0, 0], ["Ni", "4a", 0, 0, 0]], "relaxed_in": "r²SCAN", "starting_structure": "a guess, made by putting other elements into another crystal's structure, and relaxing or resizing it with learned potentials"}, "values": {"magnetic_order": "ferromagnetic", "kind_of_order_is_decided_in_this_method": false, "net_moment_μB_per_formula_unit": 1.02, "magnetisation_T": 0.026, "site_moments_μB": {"Sr1": 0.07, "Ni": 0.17}, "spin_polarisation_at_fermi_level_percent": -13}, "ground_state": {"method": "r²SCAN", "program": "dft", "energy_above_hull_meV_per_atom": 12}, "notes_on_the_results": {"notes": ["By their coarse meshes of k-points, the list's energies can be several meV off.", "The polarisation is averaged over about 0.1 eV, and is negative since it favours the minority spin.", "The magnetic order is undecided, since a rougher run with opposed spins, which are slight within the atomic spheres, ended near or below parallel spins and wasn't followed up. The values are for the lowest of the other states.", "No state is clearly lower than this one, of those found from five collinear starts. The list's distances and energies, per Ni, are from rougher runs with fewer k-points, on the structure relaxed from parallel spins. With the two compared states relaxed and with the full k-points, the best other state lies 49 meV per Ni higher. Most of the moment lies outside the spheres of the atoms that count as magnetic, so these energies aren't couplings between those atoms' spins. One rougher run, whose opposed spins are slight within the atomic spheres, ended 1.2 meV per Ni above parallel spins, and isn't counted among the other states. So parallel spins may lead by less or not at all."]}}